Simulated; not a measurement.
{"material": "I4/mcm BaTe₂(112) on Pm-3m KMgH₃(110)", "family": "junctions of semiconductors and insulators", "design": {"substrate": "KMgH3", "film": "BaTe2", "fit": 1}, "method": "One abrupt interface between two stoichiometric slabs in vacuum, at 0 K, with the film strained to the substrate. Each crystal was relaxed beforehand in r²SCAN+rVV10 in VASP. The learned potential PET-MAD ranked its faces and endings, and with D3 chose the arrangement, and but for a ferromagnet set the film's thinning and inner displacements and each slab's far face, which DFT holds as they are. r²SCAN+rVV10 in our DFT code (PAW, 480 eV, dipole correction) relaxed up to 6 Å on each side of the interface, and the same atoms of each slab alone, for up to three pairs of endings. The values are those of the pair with the highest work of separation less what its two cuts cost in the potential. Band edges are those of the unstrained bulk crystals in HSE06, plus any spin–orbit shift from r²SCAN in VASP, lined up by the atoms' potentials in each slab's middle, and followed to the interface along any field there.", "check_against_measurements": {"summary": "The valence offsets were compared with published measurements on 103 pairs, whatever face was measured, and the conduction offsets on 40, many of them derived from measured gaps. They were 0.91 and 0.93 eV off (root mean square). Half of the valence offsets were within 0.38 eV, but 19 missed by over 1 eV, and the worst by 3.9 eV. Sorted afterwards, those with a face that is said to be made neutral by a partly filled plane, or with a warning of a field, did no better than predicting no change, and those with a gap of over 6 eV were about 1.2 eV off. The work and the dipole are unchecked. About a fifth of the library was added after this comparison: most of its magnets, ordered alloys and semimetals, every crystal of over 24 atoms, and those with Pr, Nd or a noble gas.", "properties": {"valence offset": {"bar": "missed, with a mean error in a change of 0.92 eV, against a bar of 0.35 and 1.76 for predicting no change", "least_change_taken_as_resolved": "0.95 eV"}, "conduction offset": {"bar": "missed, with a mean error in a change of 0.70 eV, against a bar of 0.35 and 1.42 for predicting no change", "least_change_taken_as_resolved": "0.95 eV"}}}, "known_limit": "An outer plane is only partly filled on KMgH₃(110) (which keeps H of a plane of H₂). Such a face's bare levels may be far from a real surface's, and so may the line-up where the crystals hardly bond. The comparison with measurements didn't count these among its partly filled polar planes.", "warnings": ["Nothing tests whether the two crystals would react, or whether this interface could be grown. Other faces, endings or oxygen contents can give very different values."], "caution": "Some of these results are doubtful; see the notes after them.", "substrate": {"formula": "KMgH3", "space_group": "Pm-3m", "lattice_lengths_A": [3.974, 3.974, 3.974], "face": "(110)", "cells_in_the_ending": 1, "outer_planes_before_relaxing": "H, KMgH at 1.4 Å, H₂ at 2.8 Å", "hse06_gap_eV": 3.62, "spin_orbit_coupling_included": false, "bare_ionisation_energy_eV": 6.0, "bare_electron_affinity_eV": 2.38}, "film": {"formula": "BaTe2", "space_group": "I4/mcm", "lattice_lengths_A": [7.206, 7.206, 8.941], "face": "(112)", "cells_in_the_ending": 1, "outer_planes_before_relaxing": "Te, Ba₂Te₂ at 0.9 Å, Te at 1.8 Å", "hse06_gap_eV": 1.08, "spin_orbit_coupling_included": true, "bare_ionisation_energy_eV": 3.95, "bare_electron_affinity_eV": 2.87}, "fit": "1 cell of BaTe₂(112) on 3 of KMgH₃(110), with [11-1] along [1-11], in 67.0 Å² and 147 atoms; the film is strained by +1.5% and −4.5% in the plane and +0.8% along its normal", "values": {"valence_offset_eV": 2.09, "conduction_offset_eV": -0.45, "work_of_separation_J_per_m2": 0.74, "shortest_distance_across_A": 2.19, "interface_dipole_eV": 0.05, "alignment": "straddling (type I), with the lower conduction edge in BaTe₂ and the higher valence edge in BaTe₂"}, "standard_errors": {}, "definitions": {"valence_offset_eV": "The film's valence edge less the substrate's.", "conduction_offset_eV": "The film's conduction edge less the substrate's.", "work_of_separation_J_per_m2": "The energy to part the interface into two relaxed slabs, with the film still strained.", "shortest_distance_across_A": "The shortest distance between an atom of the substrate and one of the film.", "interface_dipole_eV": "How far joining raises the film's levels against the substrate's, from where a common vacuum level puts them."}, "search": ["the learned potential PET-MAD, with D3's dispersion, relaxed 32 placings, and has a work of separation of 0.83 J/m² for this one", "KMgH₃ ends, before relaxing and in one cell of its face, in H, KMgH at 1.4 Å, H₂ at 2.8 Å", "BaTe₂ ends, before relaxing and in one cell of its face, in Te, Ba₂Te₂ at 0.9 Å, Te at 1.8 Å"], "other_endings": [], "bonding": "shortest distance across 2.19 Å (Te–H, the film's atom first); contacts within 1.17 times their covalent radii and 0.7 Å of both atoms' shortest: Ba–H 4.5 per nm² at 2.54–2.80 Å, Te–Mg 3.0 per nm² at 2.84–3.08 Å, Te–K 3.0 per nm² at 3.36–3.81 Å", "structure": {"cell_A": [[3.974, 5.619, 0.0], [-7.947, 5.619, 0.0], [0.0, 0.0, 56.0]], "symbols": "H K Mg H H H K Mg H H H K Mg H H H K Mg H H H K Mg H H H K Mg H H H K Mg H H H K Mg H H H K Mg H H H K Mg H H H K Mg H H H K Mg H H H K Mg H H H K Mg H H H K Mg H H H K Mg H H H K Mg H H H K Mg H H H K Mg H H H K Mg H H H K Mg H H Te Ba Ba Te Te Te Te Ba Ba Te Te Te Te Ba Ba Te Te Te Te Ba Ba Te Te Te Te Ba Ba Te Te Te Te Ba Ba Te Te Te Te Ba Ba Te Te Te", "substrate_atoms": 105, "positions_from_the_learned_potential_A": [[-1.99, 9.73, 6.68], [-3.98, 5.52, 7.7], [-1.99, 8.53, 8.04], [-3.98, 8.25, 8.03], [-1.99, 6.94, 9.22], [-1.99, 9.78, 9.46], [-3.98, 8.4, 10.75], [-1.99, 5.61, 10.72], [-3.98, 5.62, 10.73], [-1.99, 9.83, 12.14], [-1.99, 7.02, 12.14], [-3.97, 5.62, 13.54], [-1.99, 8.43, 13.54], [-3.97, 8.43, 13.54], [-1.99, 7.02, 14.95], [-1.99, 9.83, 14.95], [-3.97, 8.43, 16.35], [-1.99, 5.62, 16.35], [-3.97, 5.62, 16.35], [-1.99, 9.83, 17.76], [-1.99, 7.02, 17.76], [-3.97, 5.62, 19.16], [-1.99, 8.43, 19.16], [-3.97, 8.43, 19.16], [-1.97, 7.03, 20.56], [-5.97, 4.23, 20.52], [-3.93, 8.43, 21.91], [-1.97, 5.63, 21.93], [-3.96, 5.65, 21.94], [-5.91, 4.2, 23.22], [-1.95, 6.99, 23.39], [-3.9, 5.69, 24.63], [-1.96, 8.6, 24.76], [-3.9, 8.41, 24.48], [-5.8, 4.5, 25.79], [1.99, 4.11, 6.68], [-3.98, 11.14, 7.7], [1.99, 2.91, 8.04], [-0.0, 2.63, 8.03], [-5.96, 6.94, 9.22], [1.98, 4.16, 9.46], [-0.0, 2.78, 10.75], [-5.96, 5.61, 10.72], [-0.0, 0.01, 10.73], [1.99, 4.21, 12.14], [-5.96, 7.02, 12.14], [0.0, 0.0, 13.54], [1.99, 2.81, 13.54], [0.0, 2.81, 13.54], [-5.96, 7.02, 14.95], [1.99, 4.21, 14.95], [0.0, 2.81, 16.35], [-5.96, 5.62, 16.35], [0.0, 0.0, 16.35], [1.99, 4.21, 17.76], [-5.96, 7.02, 17.76], [0.0, 0.0, 19.16], [1.99, 2.81, 19.16], [0.0, 2.81, 19.16], [-5.98, 7.03, 20.56], [1.98, 4.2, 20.61], [-0.02, 2.8, 21.97], [-5.98, 5.6, 21.93], [3.95, 5.61, 22.0], [1.91, 4.25, 23.49], [-6.01, 7.0, 23.34], [-3.98, 11.21, 25.09], [-5.88, 8.36, 24.66], [-0.06, 2.78, 24.98], [-5.8, 7.07, 26.14], [-1.99, 4.11, 6.68], [-0.0, 5.52, 7.7], [-1.99, 2.91, 8.04], [-0.0, 8.25, 8.03], [1.98, 6.94, 9.22], [-1.99, 4.16, 9.46], [-0.0, 8.4, 10.75], [1.99, 5.61, 10.72], [-0.0, 5.62, 10.73], [-1.99, 4.21, 12.14], [1.99, 7.02, 12.14], [0.0, 5.62, 13.54], [-1.99, 2.81, 13.54], [-0.0, 8.43, 13.54], [1.99, 7.02, 14.95], [-1.99, 4.21, 14.95], [-0.0, 8.43, 16.35], [1.99, 5.62, 16.35], [0.0, 5.62, 16.35], [-1.99, 4.21, 17.76], [1.99, 7.02, 17.76], [0.0, 5.62, 19.16], [-1.99, 2.81, 19.16], [-0.0, 8.43, 19.16], [-1.98, 1.41, 20.61], [-1.97, 4.22, 20.56], [-0.01, 8.42, 21.93], [1.99, 5.61, 22.0], [0.02, 5.61, 21.99], [-1.98, 4.21, 23.33], [2.0, 6.97, 23.52], [-0.12, 5.61, 24.79], [-2.11, 2.89, 24.73], [-0.03, 8.37, 24.61], [-2.15, 4.07, 26.16], [-6.53, 7.2, 49.32], [-3.27, 7.68, 48.2], [0.79, 4.83, 48.22], [-4.35, 4.28, 48.37], [-2.07, 2.68, 48.36], [-7.73, 5.51, 47.46], [-0.8, 6.86, 45.88], [-1.41, 1.81, 44.93], [-5.38, 4.59, 44.94], [1.44, 4.02, 44.93], [-4.26, 8.02, 44.91], [-2.0, 5.18, 44.01], [-6.99, 6.51, 42.46], [-3.64, 7.07, 41.53], [0.35, 4.26, 41.56], [-4.78, 3.64, 41.55], [-2.5, 2.08, 41.53], [-4.25, 10.44, 40.62], [-1.29, 6.15, 39.07], [2.06, 6.7, 38.15], [-1.9, 9.52, 38.17], [0.92, 3.27, 38.17], [-4.74, 7.33, 38.14], [-2.52, 4.45, 37.23], [-7.51, 5.78, 35.69], [-4.16, 6.34, 34.76], [-0.17, 3.53, 34.78], [-1.32, 8.53, 34.78], [0.96, 6.97, 34.76], [-4.77, 9.7, 33.85], [-1.81, 5.42, 32.3], [1.62, 6.03, 31.4], [-2.49, 8.77, 31.3], [0.53, 2.63, 31.46], [-5.23, 6.54, 31.38], [-3.02, 3.65, 30.52], [-4.06, 10.91, 28.89], [-4.77, 5.25, 27.99], [-0.57, 3.19, 28.13], [-1.97, 7.39, 27.58], [0.71, 6.49, 27.92], [-5.19, 8.7, 27.38]], "relaxed_positions_A": [[-1.99, 9.73, 6.68], [-3.98, 5.52, 7.7], [-1.99, 8.53, 8.04], [-3.98, 8.25, 8.03], [-1.99, 6.94, 9.22], [-1.99, 9.78, 9.46], [-3.98, 8.4, 10.75], [-1.99, 5.61, 10.72], [-3.98, 5.62, 10.73], [-1.99, 9.83, 12.14], [-1.99, 7.02, 12.14], [-3.97, 5.62, 13.54], [-1.99, 8.43, 13.54], [-3.97, 8.43, 13.54], [-1.99, 7.02, 14.95], [-1.99, 9.83, 14.95], [-3.97, 8.43, 16.35], [-1.99, 5.62, 16.35], [-3.97, 5.62, 16.35], [-1.99, 9.83, 17.76], [-1.99, 7.02, 17.76], [-3.97, 5.62, 19.16], [-1.99, 8.43, 19.16], [-3.97, 8.43, 19.16], [-1.97, 7.03, 20.55], [-5.97, 4.23, 20.51], [-3.94, 8.43, 21.92], [-1.97, 5.64, 21.94], [-3.96, 5.65, 21.93], [-5.9, 4.19, 23.21], [-1.95, 6.99, 23.39], [-3.9, 5.7, 24.64], [-1.96, 8.61, 24.77], [-3.9, 8.42, 24.48], [-5.8, 4.53, 25.79], [1.99, 4.11, 6.68], [-3.98, 11.14, 7.7], [1.99, 2.91, 8.04], [-0.0, 2.63, 8.03], [-5.96, 6.94, 9.22], [1.98, 4.16, 9.46], [-0.0, 2.78, 10.75], [-5.96, 5.61, 10.72], [-0.0, 0.01, 10.73], [1.99, 4.21, 12.14], [-5.96, 7.02, 12.14], [0.0, 0.0, 13.54], [1.99, 2.81, 13.54], [0.0, 2.81, 13.54], [-5.96, 7.02, 14.95], [1.99, 4.21, 14.95], [0.0, 2.81, 16.35], [-5.96, 5.62, 16.35], [0.0, 0.0, 16.35], [1.99, 4.21, 17.76], [-5.96, 7.02, 17.76], [0.0, 0.0, 19.16], [1.99, 2.81, 19.16], [0.0, 2.81, 19.16], [-5.98, 7.02, 20.55], [1.98, 4.2, 20.6], [-0.02, 2.79, 21.98], [-5.98, 5.61, 21.95], [3.94, 5.61, 21.98], [1.9, 4.24, 23.51], [-6.02, 7.02, 23.33], [-3.99, 11.22, 25.12], [-5.88, 8.34, 24.69], [-0.08, 2.76, 25.02], [-5.8, 7.05, 26.14], [-1.99, 4.11, 6.68], [-0.0, 5.52, 7.7], [-1.99, 2.91, 8.04], [-0.0, 8.25, 8.03], [1.98, 6.94, 9.22], [-1.99, 4.16, 9.46], [-0.0, 8.4, 10.75], [1.99, 5.61, 10.72], [-0.0, 5.62, 10.73], [-1.99, 4.21, 12.14], [1.99, 7.02, 12.14], [0.0, 5.62, 13.54], [-1.99, 2.81, 13.54], [0.0, 8.43, 13.54], [1.99, 7.02, 14.95], [-1.99, 4.21, 14.95], [0.0, 8.43, 16.35], [1.99, 5.62, 16.35], [0.0, 5.62, 16.35], [-1.99, 4.21, 17.76], [1.99, 7.02, 17.76], [0.0, 5.62, 19.16], [-1.99, 2.81, 19.16], [0.0, 8.43, 19.16], [-1.99, 1.41, 20.6], [-1.97, 4.22, 20.55], [-0.02, 8.43, 21.94], [1.99, 5.61, 22.03], [0.02, 5.61, 21.98], [-1.98, 4.2, 23.32], [2.0, 6.97, 23.53], [-0.14, 5.61, 24.81], [-2.12, 2.9, 24.74], [-0.04, 8.36, 24.61], [-2.19, 4.09, 26.18], [-6.51, 7.2, 49.33], [-3.25, 7.68, 48.21], [0.8, 4.83, 48.23], [-4.34, 4.27, 48.38], [-2.05, 2.67, 48.37], [-7.71, 5.51, 47.47], [-0.78, 6.86, 45.89], [-1.4, 1.81, 44.94], [-5.37, 4.59, 44.95], [1.45, 4.01, 44.94], [-4.25, 8.02, 44.91], [-1.99, 5.18, 44.02], [-6.98, 6.51, 42.47], [-3.63, 7.07, 41.54], [0.36, 4.26, 41.56], [-4.77, 3.64, 41.56], [-2.49, 2.08, 41.54], [-4.24, 10.43, 40.63], [-1.28, 6.15, 39.08], [2.07, 6.7, 38.15], [-1.89, 9.51, 38.18], [0.93, 3.27, 38.18], [-4.73, 7.33, 38.15], [-2.51, 4.45, 37.24], [-7.5, 5.78, 35.69], [-4.15, 6.34, 34.77], [-0.16, 3.53, 34.79], [-1.31, 8.53, 34.79], [0.97, 6.97, 34.76], [-4.76, 9.7, 33.85], [-1.79, 5.41, 32.31], [1.64, 6.01, 31.43], [-2.5, 8.77, 31.32], [0.54, 2.62, 31.47], [-5.21, 6.52, 31.37], [-3.02, 3.63, 30.54], [-4.06, 10.92, 28.92], [-4.75, 5.22, 27.99], [-0.58, 3.18, 28.14], [-1.96, 7.41, 27.61], [0.72, 6.48, 27.95], [-5.16, 8.71, 27.42]], "largest_force_eV_per_A": 0.041}, "notes_on_the_results": {"warnings": ["The interface has rearranged, moving an atom of H in KMgH₃ by 2.8 Å. The work includes that, and another search could end elsewhere."]}, "run_times": ["structure search with the learned potential PET-MAD and D3 (147 atoms): 363 s on 16 vCPUs (AMD EPYC).", "r²SCAN+rVV10 potentials and edges of a bulk crystal in our DFT code, 2 runs (5 to 6 atoms): 7 to 13 s each on 16 vCPUs (AMD EPYC, Intel Xeon).", "HSE06 band edges of a bulk crystal in our DFT code, 2 runs (5 to 6 atoms): 4 to 25 s each on 16 vCPUs (AMD EPYC, Intel Xeon).", "r²SCAN+rVV10 relaxation of a slab in our DFT code, 3 runs (42 to 147 atoms): 44 to 132 s each on 16 vCPUs (Intel Xeon).", "r²SCAN+rVV10 single point of a slab in our DFT code, 3 runs (42 to 147 atoms): 37 to 200 s each on 16 vCPUs (AMD EPYC, Intel Xeon)."]}